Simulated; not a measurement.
{"material": "Fddd Sc₂Se₃(001) on R-3c LaAlO₃(10-14)", "family": "junctions of semiconductors and insulators", "design": {"substrate": "LaAlO3", "film": "Sc2Se3", "fit": 1}, "method": "One abrupt interface between two stoichiometric slabs in vacuum, at 0 K, with the film strained to the substrate. Indices are on the axes of each space group's standard setting. Each crystal was relaxed beforehand in r²SCAN+rVV10 in VASP. The learned potential PET-MAD ranked its faces and endings, and with D3 chose the arrangement, and but for magnetic metals and some other magnets set the film's thinning and inner displacements and each slab's far face, which DFT holds as they are. r²SCAN+rVV10 in our DFT code (PAW, 480 eV, dipole correction) relaxed up to 6 Å on each side of the interface, and the same atoms of each slab alone, for up to three pairs of endings. The values are those of the pair with the highest work of separation less the cost of its two cuts, which is the potential's less what the bare slabs gain in DFT. Band edges are those of the unstrained bulk crystals in HSE06, plus any spin–orbit shift from r²SCAN in VASP, lined up by the atoms' potentials in each slab's middle, and followed to the interface along any field there.", "check_against_measurements": {"summary": "The valence offsets were compared with published measurements on 103 pairs, whatever face was measured, and the conduction offsets on 40, many of them derived from measured gaps. They were 0.91 and 0.93 eV off (root mean square). Half of the valence offsets were within 0.38 eV, but 19 missed by over 1 eV, and the worst by 3.9 eV. Sorted afterwards, those with a face that is said to be made neutral by a partly filled plane, or with a warning of a field, did no better than predicting no change, and those with a gap of over 6 eV were about 1.2 eV off. The work and the dipole are unchecked. About a fifth of the library was added after this comparison: most of its magnets, ordered alloys and semimetals, every crystal of over 24 atoms, and those with Pr, Nd or a noble gas.", "properties": {"valence offset": {"bar": "missed, with a mean error in a change of 0.92 eV, against a bar of 0.35 and 1.76 for predicting no change", "least_change_taken_as_resolved": "0.95 eV"}, "conduction offset": {"bar": "missed, with a mean error in a change of 0.70 eV, against a bar of 0.35 and 1.42 for predicting no change", "least_change_taken_as_resolved": "0.95 eV"}}}, "known_limit": "Our DFT code often warns that a k-mesh, which is shifted off Γ, lacks the crystal's symmetry. For 107 bulk crystals with that warning, the HSE06 gaps were within 0.1 eV of VASP's. Its effect on the slabs is untested.", "warnings": ["Nothing tests how far the two crystals would react in time, or whether this interface could be grown. Other faces, endings or oxygen contents can give very different values."], "caution": "Some of these results are doubtful; see the notes after them.", "substrate": {"formula": "LaAlO3", "space_group": "R-3c", "lattice_lengths_A": [5.35, 5.35, 13.066], "face": "(10-14)", "cells_in_the_ending": 1, "outer_planes_before_relaxing": "O₂, La₂Al₂O₂ at 1.4 Å, O₄ at 2.7 Å (the cut goes through a plane of O₄, and leaves it partly filled, with O₂)", "on_the_relaxed_bare_face": "each element's outermost atom lies at a depth of 0.0 Å for O, 0.9 Å for La and 1.1 Å for Al", "hse06_gap_eV": 5.24, "r2scan_rvv10_gap_without_spin_orbit_coupling_eV": 4.34, "spin_orbit_coupling_included": true, "bare_ionisation_energy_eV": 7.46, "bare_electron_affinity_eV": 2.21}, "film": {"formula": "Sc2Se3", "space_group": "Fddd", "lattice_lengths_A": [7.689, 10.84, 23.003], "face": "(001)", "cells_in_the_ending": 1, "outer_planes_before_relaxing": "ScSe₂, Sc₂Se₂ at 1.9 Å", "on_the_relaxed_bare_face": "each element's outermost atom lies at a depth of 0.0 Å for Se and 0.4 Å for Sc", "note": "The lattice lengths are the unstrained crystal's, and the bare levels the strained film's.", "hse06_gap_eV": 1.25, "r2scan_rvv10_gap_without_spin_orbit_coupling_eV": 0.9, "spin_orbit_coupling_included": true, "bare_ionisation_energy_eV": 5.4, "bare_electron_affinity_eV": 4.15}, "fit": "2 cells of Sc₂Se₃(001) on 2 of LaAlO₃(10-14), with [100] along [20-2-1], in 80.9 Å² and 220 atoms; the film is strained by −1.3% and −1.7% in the plane and +0.9% along its normal", "values": {"valence_offset_eV": 2.18, "conduction_offset_eV": -1.81, "work_of_separation_J_per_m2": 1.42, "shortest_distance_across_A": 1.92, "interface_dipole_eV": 0.13, "alignment": "straddling (type I), with the lower conduction edge in Sc₂Se₃ and the higher valence edge in Sc₂Se₃"}, "standard_errors": {}, "definitions": {"valence_offset_eV": "The film's valence edge less the substrate's.", "conduction_offset_eV": "The film's conduction edge less the substrate's.", "work_of_separation_J_per_m2": "The energy to part the interface into two relaxed slabs, with the film still strained.", "shortest_distance_across_A": "The shortest distance between an atom of the substrate and one of the film.", "interface_dipole_eV": "How far joining raises the film's levels against the substrate's, from where a common vacuum level puts them."}, "search": ["the learned potential PET-MAD, with D3's dispersion, relaxed 32 placings of 3 pairs of endings, and has a work of separation of 1.54 J/m² for this one", "LaAlO₃ ends, before relaxing and in one cell of its face, in O₂, La₂Al₂O₂ at 1.4 Å, O₄ at 2.7 Å (the cut goes through a plane of O₄, and leaves it partly filled, with O₂)", "Sc₂Se₃ ends, before relaxing and in one cell of its face, in ScSe₂, Sc₂Se₂ at 1.9 Å"], "other_endings": ["in the same DFT with LaAlO₃ ending in O₂, La₂Al₂O₂ at 1.3 Å, O₄ at 2.6 Å (the cut goes through a plane of O₄, and leaves it partly filled, with O₂), which ranks 0.44 J/m² behind: valence offset +3.08 eV, conduction offset −0.91 eV, dipole +0.94 eV and work of separation 0.82 J/m², with a bare ionisation energy of 7.55 eV for LaAlO₃ and Sc–O nearest across (its joined cell's furthest atom, of Sc, moved 0.69 Å)", "in the same DFT with LaAlO₃ ending in another arrangement of the same planes, which ranks 0.55 J/m² behind: valence offset +3.16 eV, conduction offset −0.83 eV, dipole +0.91 eV and work of separation 0.82 J/m², with a bare ionisation energy of 7.66 eV for LaAlO₃ and Sc–O nearest across (its joined cell's furthest atom, of O, moved 0.73 Å)"], "bonding": "shortest distance across 1.92 Å (Sc–O, the film's atom first); contacts within 1.17 times their covalent radii and 0.7 Å of both atoms' shortest: Sc–O 2.5 per nm² at 1.92–1.93 Å, Se–La 9.9 per nm² at 3.51–3.59 Å", "structure": {"cell_A": [[0.0, 7.558, 0.0], [-10.699, 0.0, 0.0], [0.0, 0.0, 56.0]], "symbols": "O O La La Al Al O O O O O O La La Al Al O O O O O O La La Al Al O O O O O O La La Al Al O O O O O O La La Al Al O O O O O O La La Al Al O O O O O O La La Al Al O O O O O O La La Al Al O O O O O O La La Al Al O O O O O O La La Al Al O O O O O O La La Al Al O O O O O O La La Al Al O O O O O O La La Al Al O O O O O O La La Al Al O O O O Sc Se Se Sc Se Se Sc Se Se Sc Sc Se Se Sc Se Se Sc Se Se Sc Sc Se Se Sc Se Se Sc Se Se Sc Sc Se Se Sc Se Se Sc Se Se Sc Sc Se Se Sc Se Se Sc Se Se Sc Sc Se Se Sc Se Se Sc Se Se Sc Sc Se Se Sc Se Se Sc Se Se Sc Sc Se Se Sc Se Se Sc Se Se Sc", "substrate_atoms": 140, "positions_from_the_learned_potential_A": [[-1.02, 3.74, 7.49], [-1.03, 7.54, 7.54], [-0.08, 5.64, 8.46], [-0.06, 1.87, 8.49], [-2.51, 3.74, 8.58], [-2.53, 7.55, 8.61], [-2.75, 5.64, 8.46], [-2.87, 1.87, 8.4], [-4.1, 7.49, 9.68], [-1.42, 3.67, 10.01], [-4.04, 3.79, 9.76], [-1.48, 0.05, 10.08], [-2.7, 1.88, 11.24], [-2.7, 5.63, 11.2], [-10.69, 7.54, 11.2], [-0.01, 3.75, 11.2], [-5.22, 1.86, 11.22], [-0.09, 5.65, 11.18], [-1.34, 3.67, 12.55], [-3.92, 7.44, 12.44], [-1.23, 0.06, 12.66], [-4.02, 3.85, 12.54], [-0.0, 5.65, 13.88], [-0.0, 1.87, 13.88], [-2.67, 3.76, 13.88], [-2.67, 7.54, 13.88], [-2.52, 5.65, 13.88], [-2.83, 1.87, 13.88], [-4.09, 7.43, 15.13], [-1.26, 3.65, 15.13], [-3.94, 3.87, 15.28], [-1.41, 0.09, 15.28], [-2.67, 1.88, 16.54], [-2.67, 5.65, 16.54], [-0.0, 7.54, 16.54], [-0.0, 3.76, 16.54], [-5.2, 1.88, 16.54], [-0.15, 5.65, 16.54], [-1.41, 3.66, 17.8], [-3.94, 7.44, 17.8], [-1.26, 0.1, 17.95], [-4.09, 3.87, 17.95], [-0.0, 5.66, 19.21], [-0.0, 1.88, 19.21], [-2.67, 3.77, 19.21], [-2.67, 7.55, 19.21], [-2.52, 5.66, 19.21], [-2.83, 1.88, 19.21], [-4.01, 7.47, 20.56], [-1.23, 3.68, 20.44], [-3.92, 3.86, 20.65], [-1.33, 0.08, 20.52], [-2.69, 1.87, 21.85], [-2.69, 5.69, 21.9], [-5.36, 7.55, 21.9], [-5.36, 3.78, 21.87], [-5.23, 1.89, 21.9], [-0.09, 5.66, 21.89], [-1.48, 3.71, 23.03], [-4.1, 7.49, 23.37], [-1.45, 0.06, 23.04], [-4.18, 3.84, 23.42], [-5.4, 5.62, 24.66], [-5.37, 1.93, 24.58], [-2.61, 3.77, 24.44], [-2.56, 0.01, 24.5], [-2.69, 5.66, 24.51], [-2.84, 1.9, 24.52], [-1.21, 3.74, 25.62], [-1.09, 0.03, 25.54], [-6.37, 3.74, 7.49], [-6.38, 7.54, 7.54], [-5.43, 5.64, 8.46], [-5.41, 1.87, 8.49], [-7.86, 3.74, 8.58], [-7.88, 7.55, 8.61], [-8.1, 5.64, 8.46], [-8.22, 1.87, 8.4], [-9.45, 7.49, 9.68], [-6.76, 3.67, 10.01], [-9.39, 3.79, 9.76], [-6.83, 0.05, 10.08], [-8.05, 1.88, 11.24], [-8.05, 5.63, 11.2], [-5.34, 7.54, 11.2], [-5.36, 3.75, 11.2], [-10.57, 1.86, 11.22], [-5.44, 5.65, 11.18], [-6.69, 3.67, 12.55], [-9.26, 7.44, 12.44], [-6.58, 0.06, 12.66], [-9.37, 3.85, 12.54], [-5.35, 5.65, 13.88], [-5.35, 1.87, 13.88], [-8.02, 3.76, 13.88], [-8.02, 7.54, 13.88], [-7.87, 5.65, 13.88], [-8.17, 1.87, 13.88], [-9.44, 7.43, 15.13], [-6.61, 3.65, 15.13], [-9.29, 3.87, 15.28], [-6.76, 0.09, 15.28], [-8.02, 1.88, 16.54], [-8.02, 5.65, 16.54], [-5.35, 7.54, 16.54], [-5.35, 3.76, 16.54], [-10.55, 1.88, 16.54], [-5.5, 5.65, 16.54], [-6.76, 3.66, 17.8], [-9.29, 7.44, 17.8], [-6.61, 0.1, 17.95], [-9.44, 3.87, 17.95], [-5.35, 5.66, 19.21], [-5.35, 1.88, 19.21], [-8.02, 3.77, 19.21], [-8.02, 7.55, 19.21], [-7.87, 5.66, 19.21], [-8.17, 1.88, 19.21], [-9.37, 7.47, 20.56], [-6.57, 3.68, 20.42], [-9.26, 3.86, 20.66], [-6.69, 0.08, 20.54], [-8.04, 1.88, 21.85], [-8.04, 5.68, 21.89], [-0.03, 7.55, 21.87], [-0.0, 3.78, 21.9], [-10.58, 1.88, 21.9], [-5.44, 5.66, 21.89], [-6.86, 3.71, 22.97], [-9.48, 7.5, 23.36], [-6.77, 0.07, 23.1], [-9.51, 3.84, 23.44], [-0.05, 5.72, 24.64], [-0.02, 1.84, 24.59], [-7.93, 3.77, 24.47], [-7.95, 0.01, 24.46], [-8.04, 5.68, 24.51], [-8.19, 1.88, 24.52], [-6.44, 3.75, 25.49], [-6.56, 0.03, 25.65], [-9.31, 1.91, 48.13], [-1.15, 1.91, 48.51], [-6.78, 1.89, 48.51], [-1.29, 0.01, 46.62], [-9.3, 7.5, 46.47], [-9.32, 3.86, 46.47], [-1.29, 3.79, 46.62], [-6.65, 1.91, 44.65], [-1.27, 1.89, 44.65], [-9.31, 1.9, 44.56], [-6.63, 3.79, 42.69], [-9.31, 3.77, 42.67], [-9.31, 0.03, 42.67], [-9.31, 5.68, 40.78], [-1.28, 1.9, 40.76], [-6.63, 1.9, 40.77], [-9.31, 1.9, 40.75], [-9.31, 7.55, 38.86], [-9.31, 3.81, 38.86], [-6.63, 3.79, 38.84], [-3.96, 1.9, 36.89], [-6.63, 1.92, 36.87], [-1.28, 1.88, 36.87], [-6.63, 0.01, 34.98], [-9.31, 3.79, 34.96], [-9.31, 0.01, 34.96], [-6.63, 3.79, 34.95], [-1.29, 1.92, 33.06], [-6.63, 1.88, 33.06], [-3.96, 1.9, 33.04], [-6.64, 0.01, 31.15], [-9.3, 0.0, 31.09], [-9.32, 3.79, 31.09], [-9.31, 1.91, 29.15], [-6.65, 1.99, 29.28], [-1.28, 1.82, 29.26], [-9.31, 5.68, 29.16], [-9.32, 3.79, 27.24], [-9.29, 0.01, 27.27], [-6.66, 0.03, 27.57], [-3.96, 5.68, 48.13], [-6.5, 5.69, 48.51], [-1.43, 5.67, 48.51], [-6.63, 3.79, 46.62], [-3.95, 3.73, 46.47], [-3.97, 0.08, 46.47], [-6.64, 0.01, 46.62], [-1.3, 5.69, 44.65], [-6.62, 5.67, 44.65], [-3.96, 5.68, 44.56], [-1.28, 0.01, 42.69], [-3.96, 7.55, 42.67], [-3.96, 3.81, 42.67], [-3.96, 1.9, 40.78], [-6.63, 5.68, 40.76], [-1.28, 5.68, 40.77], [-3.96, 5.68, 40.75], [-3.96, 3.77, 38.86], [-3.96, 0.03, 38.86], [-1.28, 0.01, 38.84], [-9.31, 5.68, 36.89], [-1.28, 5.7, 36.87], [-6.63, 5.66, 36.87], [-1.28, 3.79, 34.98], [-3.96, 0.02, 34.96], [-3.96, 3.79, 34.96], [-1.28, 0.01, 34.95], [-6.64, 5.7, 33.06], [-1.28, 5.66, 33.06], [-9.31, 5.68, 33.04], [-1.29, 3.79, 31.15], [-3.95, 3.78, 31.08], [-3.97, 0.01, 31.08], [-3.96, 5.68, 29.15], [-1.3, 5.75, 29.26], [-6.62, 5.61, 29.26], [-3.96, 1.9, 29.15], [-3.96, 7.55, 27.24], [-3.94, 3.79, 27.27], [-1.31, 3.78, 27.55]], "relaxed_positions_A": [[-1.02, 3.74, 7.49], [-1.03, 7.54, 7.54], [-0.08, 5.64, 8.46], [-0.06, 1.87, 8.49], [-2.51, 3.74, 8.58], [-2.53, 7.55, 8.61], [-2.75, 5.64, 8.46], [-2.87, 1.87, 8.4], [-4.1, 7.49, 9.68], [-1.42, 3.67, 10.01], [-4.04, 3.79, 9.76], [-1.48, 0.05, 10.08], [-2.7, 1.88, 11.24], [-2.7, 5.63, 11.2], [-10.69, 7.54, 11.2], [-0.01, 3.75, 11.2], [-5.22, 1.86, 11.22], [-0.09, 5.65, 11.18], [-1.34, 3.67, 12.55], [-3.92, 7.44, 12.44], [-1.23, 0.06, 12.66], [-4.02, 3.85, 12.54], [0.0, 5.65, 13.88], [0.0, 1.87, 13.88], [-2.67, 3.76, 13.88], [-2.67, 7.54, 13.88], [-2.52, 5.65, 13.88], [-2.83, 1.87, 13.88], [-4.09, 7.43, 15.13], [-1.26, 3.65, 15.13], [-3.94, 3.87, 15.28], [-1.41, 0.09, 15.28], [-2.67, 1.88, 16.54], [-2.67, 5.65, 16.54], [0.0, 7.54, 16.54], [0.0, 3.76, 16.54], [-5.2, 1.88, 16.54], [-0.15, 5.65, 16.54], [-1.41, 3.66, 17.8], [-3.94, 7.44, 17.8], [-1.26, 0.1, 17.95], [-4.09, 3.87, 17.95], [0.0, 5.66, 19.21], [0.0, 1.88, 19.21], [-2.67, 3.77, 19.21], [-2.67, 7.55, 19.21], [-2.52, 5.66, 19.21], [-2.83, 1.88, 19.21], [-4.01, 7.46, 20.57], [-1.23, 3.68, 20.45], [-3.91, 3.87, 20.67], [-1.33, 0.09, 20.53], [-2.69, 1.87, 21.85], [-2.69, 5.69, 21.91], [-5.36, 7.55, 21.91], [-5.36, 3.78, 21.88], [-5.21, 1.89, 21.91], [-0.1, 5.66, 21.91], [-1.47, 3.7, 23.05], [-4.09, 7.48, 23.39], [-1.45, 0.08, 23.06], [-4.17, 3.85, 23.44], [-5.37, 5.63, 24.69], [-5.36, 1.92, 24.6], [-2.6, 3.77, 24.45], [-2.55, 0.01, 24.51], [-2.68, 5.65, 24.53], [-2.85, 1.9, 24.54], [-1.21, 3.74, 25.65], [-1.08, 0.03, 25.56], [-6.37, 3.74, 7.49], [-6.38, 7.54, 7.54], [-5.43, 5.64, 8.46], [-5.41, 1.87, 8.49], [-7.86, 3.74, 8.58], [-7.88, 7.55, 8.61], [-8.1, 5.64, 8.46], [-8.22, 1.87, 8.4], [-9.45, 7.49, 9.68], [-6.76, 3.67, 10.01], [-9.39, 3.79, 9.76], [-6.83, 0.05, 10.08], [-8.05, 1.88, 11.24], [-8.05, 5.63, 11.2], [-5.34, 7.54, 11.2], [-5.36, 3.75, 11.2], [-10.57, 1.86, 11.22], [-5.44, 5.65, 11.18], [-6.69, 3.67, 12.55], [-9.26, 7.44, 12.44], [-6.58, 0.06, 12.66], [-9.37, 3.85, 12.54], [-5.35, 5.65, 13.88], [-5.35, 1.87, 13.88], [-8.02, 3.76, 13.88], [-8.02, 7.54, 13.88], [-7.87, 5.65, 13.88], [-8.17, 1.87, 13.88], [-9.44, 7.43, 15.13], [-6.61, 3.65, 15.13], [-9.29, 3.87, 15.28], [-6.76, 0.09, 15.28], [-8.02, 1.88, 16.54], [-8.02, 5.65, 16.54], [-5.35, 7.54, 16.54], [-5.35, 3.76, 16.54], [-10.55, 1.88, 16.54], [-5.5, 5.65, 16.54], [-6.76, 3.66, 17.8], [-9.29, 7.44, 17.8], [-6.61, 0.1, 17.95], [-9.44, 3.87, 17.95], [-5.35, 5.66, 19.21], [-5.35, 1.88, 19.21], [-8.02, 3.77, 19.21], [-8.02, 7.55, 19.21], [-7.87, 5.66, 19.21], [-8.17, 1.88, 19.21], [-9.37, 7.46, 20.56], [-6.57, 3.68, 20.42], [-9.26, 3.87, 20.67], [-6.69, 0.09, 20.55], [-8.04, 1.88, 21.85], [-8.04, 5.68, 21.9], [-0.03, 7.55, 21.88], [0.0, 3.78, 21.91], [-10.56, 1.89, 21.91], [-5.45, 5.66, 21.9], [-6.86, 3.71, 22.98], [-9.47, 7.49, 23.38], [-6.76, 0.08, 23.12], [-9.5, 3.86, 23.45], [-0.02, 5.73, 24.69], [-0.01, 1.85, 24.6], [-7.92, 3.77, 24.48], [-7.94, 0.01, 24.47], [-8.03, 5.69, 24.54], [-8.2, 1.88, 24.54], [-6.43, 3.75, 25.51], [-6.57, 0.04, 25.68], [-9.33, 1.9, 48.19], [-1.17, 1.9, 48.57], [-6.8, 1.89, 48.57], [-1.3, 0.01, 46.69], [-9.32, 7.5, 46.54], [-9.34, 3.86, 46.53], [-1.3, 3.79, 46.68], [-6.66, 1.91, 44.72], [-1.29, 1.88, 44.71], [-9.33, 1.9, 44.63], [-6.65, 3.78, 42.76], [-9.32, 3.77, 42.74], [-9.33, 0.02, 42.74], [-9.32, 5.67, 40.85], [-1.3, 1.89, 40.83], [-6.65, 1.9, 40.83], [-9.32, 1.9, 40.81], [-9.33, 7.55, 38.92], [-9.32, 3.8, 38.92], [-6.65, 3.78, 38.9], [-3.97, 1.9, 36.96], [-6.65, 1.91, 36.94], [-1.3, 1.88, 36.94], [-6.65, 0.01, 35.05], [-9.32, 3.79, 35.03], [-9.32, 0.0, 35.03], [-6.65, 3.78, 35.01], [-1.3, 1.91, 33.13], [-6.65, 1.88, 33.12], [-3.97, 1.9, 33.1], [-6.65, 0.0, 31.2], [-9.31, -0.01, 31.14], [-9.34, 3.8, 31.14], [-9.33, 1.9, 29.21], [-6.66, 1.98, 29.33], [-1.29, 1.81, 29.31], [-9.33, 5.67, 29.2], [-9.33, 3.78, 27.3], [-9.3, 0.01, 27.33], [-6.67, 0.03, 27.6], [-3.98, 5.68, 48.19], [-6.52, 5.68, 48.57], [-1.45, 5.67, 48.57], [-6.65, 3.79, 46.69], [-3.97, 3.72, 46.54], [-3.99, 0.08, 46.53], [-6.65, 0.01, 46.68], [-1.31, 5.69, 44.72], [-6.64, 5.66, 44.71], [-3.98, 5.68, 44.63], [-1.3, 0.01, 42.76], [-3.97, 7.55, 42.74], [-3.98, 3.8, 42.74], [-3.97, 1.89, 40.85], [-6.65, 5.67, 40.83], [-1.3, 5.68, 40.83], [-3.97, 5.68, 40.81], [-3.98, 3.77, 38.92], [-3.97, 0.02, 38.92], [-1.3, 0.0, 38.9], [-9.32, 5.67, 36.96], [-1.3, 5.69, 36.94], [-6.65, 5.66, 36.94], [-1.3, 3.79, 35.05], [-3.97, 0.01, 35.03], [-3.97, 3.78, 35.03], [-1.3, 0.0, 35.01], [-6.65, 5.69, 33.13], [-1.3, 5.66, 33.12], [-9.32, 5.68, 33.1], [-1.3, 3.78, 31.2], [-3.96, 3.77, 31.14], [-3.98, 0.02, 31.14], [-3.98, 5.67, 29.21], [-1.31, 5.73, 29.29], [-6.64, 5.61, 29.31], [-3.98, 1.89, 29.2], [-3.98, 7.55, 27.29], [-3.96, 3.79, 27.32], [-1.32, 3.75, 27.57]], "largest_force_eV_per_A": 0.065}, "notes_on_the_results": {"warnings": ["LaAlO₃'s bare levels, and so the dipole, are those of its partly filled plane, and may be far from a real surface's. So may the line-up, where the crystals hardly bond."]}, "run_times": ["structure search with the learned potential PET-MAD and D3 (220 atoms): 677 s on 16 vCPUs (AMD EPYC).", "r²SCAN+rVV10 potentials and edges of a bulk crystal in our DFT code, 2 runs (10 to 20 atoms): 9 s each on 16 vCPUs (AMD EPYC, Intel Xeon).", "HSE06 band edges of a bulk crystal in our DFT code (10 atoms): 6 s on 16 vCPUs (AMD EPYC).", "HSE06 band edges of a bulk crystal in our DFT code (20 atoms): 35 s on 60 vCPUs (AMD EPYC).", "r²SCAN+rVV10 relaxation of a slab in our DFT code, 7 runs (80 to 220 atoms): 67 to 708 s each on 16 vCPUs (AMD EPYC, Intel Xeon).", "r²SCAN+rVV10 single point of a slab in our DFT code, 7 runs (80 to 220 atoms): 66 to 551 s each on 16 vCPUs (AMD EPYC, Intel Xeon)."]}